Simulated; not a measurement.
{"series": "Selective deposition: MoO₂Br₂ [dibromodioxomolybdenum] on a layer of AcOH [acetic acid] on each surface", "what_changes": "the surface", "about": "These values are gathered from the members' own records, and the series may have further members that aren't given here. A pair of members is compared in the methods that have both. The methods disagree on it if two put it in opposite orders, each by more than any stated margin, and it's otherwise too close to tell if one is within that margin. Signs are counted likewise. A percentage is null where the mean size is within the margin. Agreement between methods doesn't show that they're right.", "quantities": [{"quantity": "the whole precursor's adsorption energy on the full layer, in eV", "methods_and_checks": ["Plane-wave PAW DFT on slabs in the DFT code. Learned potentials proposed the structures, r²SCAN+rVV10 converged them, and any other method is a single point on those. Energies have no zero-point terms. Each member has the fastest of its searched reactions, by transition-state theory at 250 °C and 10 Pa, so the sort can change along the series. A product can fall back until its by-product leaves, or until a further step uses it up, which is assumed to take a second. An H atom that splits off an arriving molecule on a metal is assumed not to return. The layer is one packing in a small periodic cell, on an ideal slab, and a missing molecule repeats in every cell. A real layer has a range of gaps, and boundaries and dirt, and can spread aside to make room. A co-reactant can also change it, as by hydrolysing a silane's remaining ligands. So these numbers don't say whether a real film grows. No barrier in a layer has been checked against a measurement. Forty cases on layers were searched again, from another seed and with twice the effort. In r²SCAN+rVV10, 76 bound states moved by 0.06 eV on average (5% of the binding), and three were lower by 0.2 to 0.9 eV. 126 reactions' tops moved by 0.15 eV (13% of their mean distance from the gas's level): 12 were lower by 0.2 to 1.3 eV, and 14 higher by 0.2 to 1.0. So the fastest rate at 250 °C moved over a hundredfold on 17 of 75 faces. Both searches share their potentials and their rules for sites, and can miss the same path. These are calculated steps on ideal slabs, and no forecast of whether or where a film grows, even where the methods agree. A rule that we built on such steps called 22 of 50 published cases of selective deposition rightly (44%), where always saying “no selectivity” gets 25."], "members": [{"member": "amorphous Al₂O₃ with 7.2 OH per nm²", "r²SCAN+rVV10": -0.94, "rev-vdW-DF2": -0.7, "optB88-vdW": -0.9, "HSE06-D3(BJ)": -1.0, "ωB97M-V": -1.04}, {"member": "amorphous SiO₂ with 4.1 OH per nm²", "r²SCAN+rVV10": -0.89, "rev-vdW-DF2": -0.66, "optB88-vdW": -0.91, "HSE06-D3(BJ)": -0.93, "ωB97M-V": -0.96}, {"member": "amorphous Si₃N₄ with 4.3 NH₂ and 4.3 NH per nm²", "r²SCAN+rVV10": -0.98, "rev-vdW-DF2": -0.74, "optB88-vdW": -1.01, "HSE06-D3(BJ)": -1.14}, {"member": "bare Mo(110)", "r²SCAN+rVV10": -2.16, "rev-vdW-DF2": -1.72, "optB88-vdW": -1.91}, {"member": "bare TiN(100)", "note": "It's held by a transfer of charge, with no bond, and so this depends on its coverage.", "r²SCAN+rVV10": -0.87, "rev-vdW-DF2": -0.65, "optB88-vdW": -0.85}, {"member": "bare W(110)", "note": "It's held by a transfer of charge, with no bond, and so this depends on its coverage.", "r²SCAN+rVV10": -0.88, "rev-vdW-DF2": -0.76, "optB88-vdW": -0.91}], "agreement": {"margin": 0.1, "all methods": {"on_each_member's_sign": {"agree": 6, "disagree": 0}, "on_each_pair's_order": {"agree": 5, "disagree": 0, "too_close_to_tell": 10}}, "rev-vdW-DF2 against r²SCAN+rVV10": {"on_each_member's_sign": {"agree": 6, "disagree": 0}, "on_each_pair's_order": {"agree": 5, "disagree": 0, "too_close_to_tell": 10}, "mean_difference": 0.248, "mean_absolute_difference_as_percent_of_the_mean_size": 22.2, "mean_absolute_difference_in_changes_between_members_as_percent_of_their_mean_size": 24.6}, "optB88-vdW against r²SCAN+rVV10": {"on_each_member's_sign": {"agree": 6, "disagree": 0}, "on_each_pair's_order": {"agree": 6, "disagree": 0, "too_close_to_tell": 9}, "mean_difference": 0.0383, "mean_absolute_difference_as_percent_of_the_mean_size": 5.8, "mean_absolute_difference_in_changes_between_members_as_percent_of_their_mean_size": 24.3}, "HSE06-D3(BJ) against r²SCAN+rVV10": {"on_each_member's_sign": {"agree": 3, "disagree": 0}, "on_each_pair's_order": {"agree": 0, "disagree": 0, "too_close_to_tell": 3}, "mean_difference": -0.0867, "mean_absolute_difference_as_percent_of_the_mean_size": 9.3, "mean_absolute_difference_in_changes_between_members_as_percent_of_their_mean_size": null}, "ωB97M-V against r²SCAN+rVV10": {"on_each_member's_sign": {"agree": 2, "disagree": 0}, "on_each_pair's_order": {"agree": 0, "disagree": 0, "too_close_to_tell": 1}, "mean_difference": -0.085, "mean_absolute_difference_as_percent_of_the_mean_size": 9.3, "mean_absolute_difference_in_changes_between_members_as_percent_of_their_mean_size": null}}}, {"quantity": "the energy of the fastest reaction's top on the full layer, from the reactants, in eV", "methods_and_checks": ["Plane-wave PAW DFT on slabs in the DFT code. Learned potentials proposed the structures, r²SCAN+rVV10 converged them, and any other method is a single point on those. Energies have no zero-point terms. Each member has the fastest of its searched reactions, by transition-state theory at 250 °C and 10 Pa, so the sort can change along the series. A product can fall back until its by-product leaves, or until a further step uses it up, which is assumed to take a second. An H atom that splits off an arriving molecule on a metal is assumed not to return. The layer is one packing in a small periodic cell, on an ideal slab, and a missing molecule repeats in every cell. A real layer has a range of gaps, and boundaries and dirt, and can spread aside to make room. A co-reactant can also change it, as by hydrolysing a silane's remaining ligands. So these numbers don't say whether a real film grows. No barrier in a layer has been checked against a measurement. Forty cases on layers were searched again, from another seed and with twice the effort. In r²SCAN+rVV10, 76 bound states moved by 0.06 eV on average (5% of the binding), and three were lower by 0.2 to 0.9 eV. 126 reactions' tops moved by 0.15 eV (13% of their mean distance from the gas's level): 12 were lower by 0.2 to 1.3 eV, and 14 higher by 0.2 to 1.0. So the fastest rate at 250 °C moved over a hundredfold on 17 of 75 faces. Both searches share their potentials and their rules for sites, and can miss the same path. These are calculated steps on ideal slabs, and no forecast of whether or where a film grows, even where the methods agree. A rule that we built on such steps called 22 of 50 published cases of selective deposition rightly (44%), where always saying “no selectivity” gets 25."], "members": [{"member": "amorphous Al₂O₃ with 7.2 OH per nm²", "note": "O–H* + MoO₂Br₂ → O–MoO₂Br* + HBr. Somewhere on its path other bonds changed too, or an inhibitor was pushed up.", "r²SCAN+rVV10": 0.83, "rev-vdW-DF2": 1.08, "optB88-vdW": 0.8, "HSE06-D3(BJ)": 0.83, "ωB97M-V": 0.93}, {"member": "amorphous SiO₂ with 4.1 OH per nm²", "note": "O–H* + MoO₂Br₂ → O–MoO₂Br* + HBr.", "r²SCAN+rVV10": 0.63, "rev-vdW-DF2": 0.83, "optB88-vdW": 0.62, "HSE06-D3(BJ)": 0.71, "ωB97M-V": 0.64}, {"member": "amorphous Si₃N₄ with 4.3 NH₂ and 4.3 NH per nm²", "note": "MoO₂Br₂ → MoO₂Br₂*, with new covalent bonds.", "r²SCAN+rVV10": -0.08, "rev-vdW-DF2": 0.14, "optB88-vdW": -0.07, "HSE06-D3(BJ)": -0.2}, {"member": "bare Mo(110)", "note": "MoO₂Br₂ → MoO₂Br* + Br*.", "r²SCAN+rVV10": -2.08, "rev-vdW-DF2": -1.57, "optB88-vdW": -1.81}, {"member": "bare W(110)", "note": "MoO₂Br₂ → MoO₂Br* + Br*. Somewhere on its path inhibitors have moved across the face, with no barrier calculated for that.", "r²SCAN+rVV10": 0.67, "rev-vdW-DF2": 0.98, "optB88-vdW": 0.8}], "agreement": {"margin": 0.1, "all methods": {"on_each_member's_sign": {"agree": 4, "disagree": 1}, "on_each_pair's_order": {"agree": 8, "disagree": 0, "too_close_to_tell": 2}}, "rev-vdW-DF2 against r²SCAN+rVV10": {"on_each_member's_sign": {"agree": 4, "disagree": 0, "too_close_to_tell": 1}, "on_each_pair's_order": {"agree": 8, "disagree": 0, "too_close_to_tell": 2}, "mean_difference": 0.298, "mean_absolute_difference_as_percent_of_the_mean_size": 34.7, "mean_absolute_difference_in_changes_between_members_as_percent_of_their_mean_size": 10.8}, "optB88-vdW against r²SCAN+rVV10": {"on_each_member's_sign": {"agree": 4, "disagree": 0, "too_close_to_tell": 1}, "on_each_pair's_order": {"agree": 8, "disagree": 0, "too_close_to_tell": 2}, "mean_difference": 0.074, "mean_absolute_difference_as_percent_of_the_mean_size": 10.5, "mean_absolute_difference_in_changes_between_members_as_percent_of_their_mean_size": 11.3}, "HSE06-D3(BJ) against r²SCAN+rVV10": {"on_each_member's_sign": {"agree": 2, "disagree": 0, "too_close_to_tell": 1}, "on_each_pair's_order": {"agree": 3, "disagree": 0}, "mean_difference": -0.0133, "mean_absolute_difference_as_percent_of_the_mean_size": 13.0, "mean_absolute_difference_in_changes_between_members_as_percent_of_their_mean_size": 22.0}, "ωB97M-V against r²SCAN+rVV10": {"on_each_member's_sign": {"agree": 2, "disagree": 0}, "on_each_pair's_order": {"agree": 1, "disagree": 0}, "mean_difference": 0.055, "mean_absolute_difference_as_percent_of_the_mean_size": 7.5, "mean_absolute_difference_in_changes_between_members_as_percent_of_their_mean_size": 45.0}}}, {"quantity": "the whole precursor's adsorption energy on the layer with one molecule missing, in eV", "methods_and_checks": ["Plane-wave PAW DFT on slabs in the DFT code. Learned potentials proposed the structures, r²SCAN+rVV10 converged them, and any other method is a single point on those. Energies have no zero-point terms. Each member has the fastest of its searched reactions, by transition-state theory at 250 °C and 10 Pa, so the sort can change along the series. A product can fall back until its by-product leaves, or until a further step uses it up, which is assumed to take a second. An H atom that splits off an arriving molecule on a metal is assumed not to return. The layer is one packing in a small periodic cell, on an ideal slab, and a missing molecule repeats in every cell. A real layer has a range of gaps, and boundaries and dirt, and can spread aside to make room. A co-reactant can also change it, as by hydrolysing a silane's remaining ligands. So these numbers don't say whether a real film grows. No barrier in a layer has been checked against a measurement. Forty cases on layers were searched again, from another seed and with twice the effort. In r²SCAN+rVV10, 76 bound states moved by 0.06 eV on average (5% of the binding), and three were lower by 0.2 to 0.9 eV. 126 reactions' tops moved by 0.15 eV (13% of their mean distance from the gas's level): 12 were lower by 0.2 to 1.3 eV, and 14 higher by 0.2 to 1.0. So the fastest rate at 250 °C moved over a hundredfold on 17 of 75 faces. Both searches share their potentials and their rules for sites, and can miss the same path. These are calculated steps on ideal slabs, and no forecast of whether or where a film grows, even where the methods agree. A rule that we built on such steps called 22 of 50 published cases of selective deposition rightly (44%), where always saying “no selectivity” gets 25."], "members": [{"member": "amorphous Al₂O₃ with 7.2 OH per nm²", "r²SCAN+rVV10": -1.15, "rev-vdW-DF2": -0.86, "optB88-vdW": -1.11, "HSE06-D3(BJ)": -1.25}, {"member": "amorphous SiO₂ with 4.1 OH per nm²", "r²SCAN+rVV10": -0.84, "rev-vdW-DF2": -0.63, "optB88-vdW": -0.85, "HSE06-D3(BJ)": -0.91, "ωB97M-V": -0.89}, {"member": "amorphous Si₃N₄ with 4.3 NH₂ and 4.3 NH per nm²", "r²SCAN+rVV10": -1.34, "rev-vdW-DF2": -1.07, "optB88-vdW": -1.3, "HSE06-D3(BJ)": -1.49}, {"member": "bare Mo(110)", "r²SCAN+rVV10": -3.12, "rev-vdW-DF2": -2.64, "optB88-vdW": -2.8}, {"member": "bare TiN(100)", "r²SCAN+rVV10": -2.94, "rev-vdW-DF2": -2.16, "optB88-vdW": -2.53}, {"member": "bare W(110)", "note": "It's held by a transfer of charge, with no bond, and so this depends on its coverage.", "r²SCAN+rVV10": -1.0, "rev-vdW-DF2": -0.86, "optB88-vdW": -1.01}], "agreement": {"margin": 0.1, "all methods": {"on_each_member's_sign": {"agree": 6, "disagree": 0}, "on_each_pair's_order": {"agree": 14, "disagree": 0, "too_close_to_tell": 1}}, "rev-vdW-DF2 against r²SCAN+rVV10": {"on_each_member's_sign": {"agree": 6, "disagree": 0}, "on_each_pair's_order": {"agree": 14, "disagree": 0, "too_close_to_tell": 1}, "mean_difference": 0.362, "mean_absolute_difference_as_percent_of_the_mean_size": 20.9, "mean_absolute_difference_in_changes_between_members_as_percent_of_their_mean_size": 23.1}, "optB88-vdW against r²SCAN+rVV10": {"on_each_member's_sign": {"agree": 6, "disagree": 0}, "on_each_pair's_order": {"agree": 14, "disagree": 0, "too_close_to_tell": 1}, "mean_difference": 0.132, "mean_absolute_difference_as_percent_of_the_mean_size": 8.0, "mean_absolute_difference_in_changes_between_members_as_percent_of_their_mean_size": 17.7}, "HSE06-D3(BJ) against r²SCAN+rVV10": {"on_each_member's_sign": {"agree": 3, "disagree": 0}, "on_each_pair's_order": {"agree": 3, "disagree": 0}, "mean_difference": -0.107, "mean_absolute_difference_as_percent_of_the_mean_size": 9.6, "mean_absolute_difference_in_changes_between_members_as_percent_of_their_mean_size": 16.0}}}, {"quantity": "the energy of the fastest reaction's top on the layer with one molecule missing, from the reactants, in eV", "methods_and_checks": ["Plane-wave PAW DFT on slabs in the DFT code. Learned potentials proposed the structures, r²SCAN+rVV10 converged them, and any other method is a single point on those. Energies have no zero-point terms. Each member has the fastest of its searched reactions, by transition-state theory at 250 °C and 10 Pa, so the sort can change along the series. A product can fall back until its by-product leaves, or until a further step uses it up, which is assumed to take a second. An H atom that splits off an arriving molecule on a metal is assumed not to return. The layer is one packing in a small periodic cell, on an ideal slab, and a missing molecule repeats in every cell. A real layer has a range of gaps, and boundaries and dirt, and can spread aside to make room. A co-reactant can also change it, as by hydrolysing a silane's remaining ligands. So these numbers don't say whether a real film grows. No barrier in a layer has been checked against a measurement. Forty cases on layers were searched again, from another seed and with twice the effort. In r²SCAN+rVV10, 76 bound states moved by 0.06 eV on average (5% of the binding), and three were lower by 0.2 to 0.9 eV. 126 reactions' tops moved by 0.15 eV (13% of their mean distance from the gas's level): 12 were lower by 0.2 to 1.3 eV, and 14 higher by 0.2 to 1.0. So the fastest rate at 250 °C moved over a hundredfold on 17 of 75 faces. Both searches share their potentials and their rules for sites, and can miss the same path. These are calculated steps on ideal slabs, and no forecast of whether or where a film grows, even where the methods agree. A rule that we built on such steps called 22 of 50 published cases of selective deposition rightly (44%), where always saying “no selectivity” gets 25."], "members": [{"member": "amorphous Al₂O₃ with 7.2 OH per nm²", "note": "O–H* + MoO₂Br₂ → O–MoO₂Br* + HBr. Somewhere on its path inhibitors have moved across the face, with no barrier calculated for that. Somewhere on its path other bonds changed too, or an inhibitor was pushed up.", "r²SCAN+rVV10": 0.25, "rev-vdW-DF2": 0.51, "optB88-vdW": 0.19, "HSE06-D3(BJ)": 0.07}, {"member": "amorphous SiO₂ with 4.1 OH per nm²", "note": "O–H* + MoO₂Br₂ → O–MoO₂Br* + HBr.", "r²SCAN+rVV10": 0.06, "rev-vdW-DF2": 0.21, "optB88-vdW": -0.03, "HSE06-D3(BJ)": 0.02, "ωB97M-V": 0.13}, {"member": "amorphous Si₃N₄ with 4.3 NH₂ and 4.3 NH per nm²", "note": "N–H* + MoO₂Br₂ → N–MoO₂Br* + HBr.", "r²SCAN+rVV10": -0.07, "rev-vdW-DF2": 0.17, "optB88-vdW": -0.03, "HSE06-D3(BJ)": -0.18}, {"member": "bare Mo(110)", "note": "MoO₂Br₂ → its products* (Mo–O parted). It's taken to have no barrier, which DFT didn't test."}, {"member": "bare TiN(100)", "note": "MoO₂Br₂ → MoO₂Br* + Br*. Its top is a constrained structure, and no saddle.", "r²SCAN+rVV10": -1.92, "rev-vdW-DF2": -1.38, "optB88-vdW": -1.71}, {"member": "bare W(110)", "note": "[C₂H₃O₂]* + MoO₂Br₂ → Br* + [C₂H₃O₂]MoO₂Br*, where the inhibitor's group is in square brackets. Its top is a constrained structure, and no saddle.", "r²SCAN+rVV10": 0.38, "rev-vdW-DF2": 0.81, "optB88-vdW": 0.61}], "agreement": {"margin": 0.1, "all methods": {"on_each_member's_sign": {"agree": 2, "disagree": 1, "too_close_to_tell": 2}, "on_each_pair's_order": {"agree": 8, "disagree": 0, "too_close_to_tell": 2}}, "rev-vdW-DF2 against r²SCAN+rVV10": {"on_each_member's_sign": {"agree": 3, "disagree": 0, "too_close_to_tell": 2}, "on_each_pair's_order": {"agree": 9, "disagree": 0, "too_close_to_tell": 1}, "mean_difference": 0.324, "mean_absolute_difference_as_percent_of_the_mean_size": 60.4, "mean_absolute_difference_in_changes_between_members_as_percent_of_their_mean_size": 19.7}, "optB88-vdW against r²SCAN+rVV10": {"on_each_member's_sign": {"agree": 3, "disagree": 0, "too_close_to_tell": 2}, "on_each_pair's_order": {"agree": 9, "disagree": 0, "too_close_to_tell": 1}, "mean_difference": 0.066, "mean_absolute_difference_as_percent_of_the_mean_size": 23.5, "mean_absolute_difference_in_changes_between_members_as_percent_of_their_mean_size": 18.5}, "HSE06-D3(BJ) against r²SCAN+rVV10": {"on_each_member's_sign": {"agree": 0, "disagree": 0, "too_close_to_tell": 3}, "on_each_pair's_order": {"agree": 2, "disagree": 0, "too_close_to_tell": 1}, "mean_difference": -0.11, "mean_absolute_difference_as_percent_of_the_mean_size": 86.8, "mean_absolute_difference_in_changes_between_members_as_percent_of_their_mean_size": 43.8}}}]}